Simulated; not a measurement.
{"title": "P dissolved in Pd, between its sites and at its vacancies", "series": ["Light impurities in Pd, at vacancies", "Light impurities in Pd, between the sites", "P in elemental metals, at vacancies", "P in elemental metals, between the sites"], "method": "Plane-wave PAW DFT in VASP 6.6.1, in a neutral periodic cell of the ideal crystal, of fixed size, with no spin–orbit coupling. The supercells have no spin, though PBEsol tested the guest's main structures for a moment. The learned potentials PET-OMat-S 1.0 and PET-MAD-S 1.6 proposed structures and shaped the optimiser's steps, and give none of the values. r²SCAN relaxed them with quicker settings: a coarse 2×2×2 k-mesh, a smearing of 0.2 eV, a cutoff of 400 eV, and softer PAW datasets, some with fewer semicore shells. Those also gave the guest's force constants, by central differences with the host held still. Its final energies are single points at 500 eV, with the recommended or harder datasets, on a 5×5×5 mesh in the coarse mesh's density (Harris's energy), extrapolated from a smearing of 0.1 eV to none. For those each structure was given any symmetry that it had within 0.1 Å, and stretched to those datasets' lattice, which was relaxed at 800 eV. r²SCAN+rVV10, PBEsol and RPBE gave single points at those structures on the coarse mesh, stretched to each one's own lattice (for r²SCAN+rVV10 only to first order, by the pressure), and take r²SCAN's correction for the mesh and its force constants. Each relaxed its own gases and elements.", "search": "Each potential relaxed the guest from starts all over the crystal and within 2.8 Å of each vacancy, and shook the lowest forms. r²SCAN screened the unlike low ones by single points, and relaxed the likeliest. A lower form can be missed, and the guest meets no other defect or guest. Twenty random cases were searched again, harder and from another seed but with the same potentials. They gave no lower interstitial, and one trap that was 0.04 eV lower. ", "definitions": "A solution energy is that of putting one guest atom in the crystal, in the lowest form found, and is positive where that costs energy. It's static unless it has the zero-point energies, of the guest and the gas alone. At a vacancy the guest may take the empty site or lie beside it, and the removed atom joins the host. A binding energy is that gained when an interstitial guest meets a vacancy that is already there. A solubility is the guests per host atom in equilibrium with 1 bar of each named gas, for an ideal gas and guests that don't meet. Above about −2 it only says how far the guest's activity must fall for the solution to be dilute, and any compound that the guest forms with the host would cap it. Values at a temperature count the guest's own harmonic vibrations and its equivalent places, but not the host's vibrations, expansion, melting or changes of phase, which can be worth a decade or two. A relaxation volume is the defect's swelling of the crystal at a fixed shape: the rise in the cell's pressure times its volume, over the bulk modulus for an even scaling of the perfect crystal. A free crystal's can differ much where the crystal is anisotropic or its atoms shift under pressure, and a small one even in sign. The strain energy is roughly what the even swelling would release, and hasn't been taken off.", "known_errors": "We found no sound measurement for this sort of guest and host, so these values are unchecked. In tests, a still finer mesh moved solution and binding energies by up to 0.07 eV (6%) in eight cases, harder datasets at 600 eV by up to 0.04 eV (1%) in six, and a self-consistent density moved five solution energies by up to 0.03 eV (1%). Seventeen metals' vacancies were within 3% of a second program's. The fine mesh's own correction can be 0.6 eV (20 to 60%), so the other methods, which borrow it, aren't wholly independent. The cell's size wasn't tested. Relaxation volumes come from the coarse mesh, and were up to 12% off for five interstitials, and probably about 20% for copper's vacancy, though one doubtful test gave 50%.", "doubts": ["With spin, r²SCAN makes this crystal ferromagnetic, though PBEsol doesn't. These runs leave that out."], "host": {"name": "Pd", "structure": "face-centred cubic", "space_group": "Fm-3m (225)", "r²SCAN lattice constants, Å": [3.915, 3.915, 3.915], "r²SCAN bulk modulus, under a uniform stretch with no relaxation, GPa": 184, "supercell": "108 sites, about 12 Å or more from their images"}, "forms": {"as an interstitial": {"solution energy, eV": {"from P₂ gas": {"static": {"r²SCAN": -2.23, "r²SCAN+rVV10": -2.32, "PBEsol": -2.2, "RPBE": -1.87}, "with zero-point energies": {"r²SCAN": -2.18, "r²SCAN+rVV10": -2.27, "PBEsol": -2.14, "RPBE": -1.81}}, "from PH₃, leaving H₂": {"static": {"r²SCAN": -1.26, "r²SCAN+rVV10": -1.35, "PBEsol": -1.13, "RPBE": -1.06}, "with zero-point energies": {"r²SCAN": -1.42, "r²SCAN+rVV10": -1.51, "PBEsol": -1.28, "RPBE": -1.21}}}, "agreement": "r²SCAN, r²SCAN+rVV10, PBEsol and RPBE put the static solution energy from P₂ gas from -2.32 to -1.87 eV, a spread of 20% of r²SCAN's value.", "log₁₀ of the solubility in this form": {"under P₂": {"100 °C": {"r²SCAN": 24.6, "r²SCAN+rVV10": 25.9, "PBEsol": 24.1, "RPBE": 19.6}, "400 °C": {"r²SCAN": 11.4, "r²SCAN+rVV10": 12.1, "PBEsol": 11.1, "RPBE": 8.6}, "800 °C": {"r²SCAN": 5.4, "r²SCAN+rVV10": 5.8, "PBEsol": 5.2, "RPBE": 3.6}}, "under PH₃ and H₂": {"100 °C": {"r²SCAN": 18.3, "r²SCAN+rVV10": 19.5, "PBEsol": 16.4, "RPBE": 15.4}, "400 °C": {"r²SCAN": 10.4, "r²SCAN+rVV10": 11.0, "PBEsol": 9.3, "RPBE": 8.7}, "800 °C": {"r²SCAN": 6.8, "r²SCAN+rVV10": 7.2, "PBEsol": 6.1, "RPBE": 5.8}}}, "r²SCAN's lowest form": {"form": "The guest lies 1.96 Å from the nearest site, which is one of Pd.", "guest's nearest atoms' distances, Å": {"Pd": [2.17, 2.17, 2.17, 2.17, 2.17, 2.17]}, "guest's Bader charge, e": 0.7, "guest's Bader volume, Å³": 9.1, "quanta of the guest's vibrations, meV": [53, 53, 53], "relaxation volume, Å³": 19.5, "strain energy of the fixed cell, eV": 0.13, "atoms around the guest (x y z from it, Å)": "Pd 0.00 0.00 -2.17; Pd 0.00 0.00 2.17; Pd -2.17 0.00 0.00; Pd 2.17 0.00 0.00; Pd 0.00 -2.17 0.00; Pd 0.00 2.17 0.00; Pd -1.98 -1.98 -1.98; Pd -1.98 1.98 -1.98; Pd 1.98 -1.98 -1.98; Pd 1.98 1.98 -1.98; Pd -1.98 -1.98 1.98; Pd -1.98 1.98 1.98; Pd 1.98 -1.98 1.98; Pd 1.98 1.98 1.98"}}, "at a vacancy": {"lone vacancy's formation energy, eV": {"r²SCAN": 1.2, "r²SCAN+rVV10": 1.35, "PBEsol": 1.44, "RPBE": 1.02}, "solution energy, with the making of the vacancy, eV": {"from P₂ gas": {"static": {"r²SCAN": -1.96, "r²SCAN+rVV10": -2.13, "PBEsol": -2.3, "RPBE": -1.55}, "with zero-point energies": {"r²SCAN": -1.95, "r²SCAN+rVV10": -2.12, "PBEsol": -2.29, "RPBE": -1.54}}, "from PH₃, leaving H₂": {"static": {"r²SCAN": -0.98, "r²SCAN+rVV10": -1.15, "PBEsol": -1.23, "RPBE": -0.74}, "with zero-point energies": {"r²SCAN": -1.19, "r²SCAN+rVV10": -1.36, "PBEsol": -1.43, "RPBE": -0.94}}}, "binding energy, eV": {"static": {"r²SCAN": 0.92, "r²SCAN+rVV10": 1.15, "PBEsol": 1.54, "RPBE": 0.7}, "with zero-point energies": {"r²SCAN": 0.97, "r²SCAN+rVV10": 1.2, "PBEsol": 1.59, "RPBE": 0.75}}, "agreement": "r²SCAN, r²SCAN+rVV10, PBEsol and RPBE put the static binding energy from 0.70 to 1.54 eV, a spread of 91% of r²SCAN's value.", "log₁₀ of the vacancies per host atom that would trap half of the guests": {"100 °C": {"r²SCAN": -14.5, "r²SCAN+rVV10": -17.7, "PBEsol": -23.0, "RPBE": -11.6}, "400 °C": {"r²SCAN": -8.9, "r²SCAN+rVV10": -10.7, "PBEsol": -13.6, "RPBE": -7.3}, "800 °C": {"r²SCAN": -6.3, "r²SCAN+rVV10": -7.4, "PBEsol": -9.2, "RPBE": -5.3}}, "log₁₀ of the solubility in this form, with vacancies in equilibrium": {"under P₂": {"100 °C": {"r²SCAN": 23.0, "r²SCAN+rVV10": 25.3, "PBEsol": 27.6, "RPBE": 17.4}, "400 °C": {"r²SCAN": 11.4, "r²SCAN+rVV10": 12.7, "PBEsol": 13.9, "RPBE": 8.3}, "800 °C": {"r²SCAN": 6.0, "r²SCAN+rVV10": 6.9, "PBEsol": 7.6, "RPBE": 4.1}}, "under PH₃ and H₂": {"100 °C": {"r²SCAN": 16.7, "r²SCAN+rVV10": 19.0, "PBEsol": 19.9, "RPBE": 13.2}, "400 °C": {"r²SCAN": 10.3, "r²SCAN+rVV10": 11.6, "PBEsol": 12.1, "RPBE": 8.4}, "800 °C": {"r²SCAN": 7.5, "r²SCAN+rVV10": 8.3, "PBEsol": 8.6, "RPBE": 6.3}}}, "in r²SCAN": {"form": "The guest is on a site of Pd, 0.62 Å from its centre.", "guest's nearest atoms' distances, Å": {"Pd": [2.33, 2.39, 2.39, 2.46, 2.57, 2.57, 2.89, 2.89]}, "guest's Bader charge, e": 0.15, "guest's Bader volume, Å³": 13.7, "quanta of the guest's vibrations, meV": [18, 21, 25], "relaxation volume, Å³": -0.3, "strain energy of the fixed cell, eV": 0.0, "atoms around the guest (x y z from it, Å)": "Pd 0.00 -1.44 1.83; Pd -1.95 -1.38 -0.16; Pd 1.95 -1.38 -0.16; Pd 0.00 -1.33 -2.08; Pd -1.84 0.61 1.69; Pd 1.84 0.61 1.69; Pd -1.92 0.63 -2.07; Pd 1.92 0.63 -2.07; Pd 0.00 2.60 1.77; Pd -1.94 2.59 -0.17; Pd 1.94 2.59 -0.17; Pd 0.00 2.57 -2.10; Pd 0.00 -3.38 -0.17"}}}, "run_times": ["a perfect crystal, relaxed in r²SCAN in VASP, 3 runs (1 atoms): 55 to 82 s each on 32 vCPUs (AMD EPYC).", "a perfect crystal, relaxed in PBEsol in VASP, 2 runs (1 atoms): 44 to 87 s each on 32 vCPUs (AMD EPYC).", "a perfect crystal, relaxed in RPBE in VASP, 2 runs (1 atoms): 51 to 67 s each on 32 vCPUs (AMD EPYC).", "a perfect crystal, relaxed in r²SCAN+rVV10 in VASP, 2 runs (1 atoms): 38 to 64 s each on 32 vCPUs (AMD EPYC).", "a reference gas, relaxed in r²SCAN in VASP, with its vibrations, 3 runs (2 to 4 atoms): 186 to 377 s each on 16 vCPUs (AMD EPYC).", "a reference gas, relaxed in PBEsol in VASP, with its vibrations, 3 runs (2 to 4 atoms): 65 to 195 s each on 16 vCPUs (AMD EPYC, Intel Xeon).", "a reference gas, relaxed in RPBE in VASP, with its vibrations, 3 runs (2 to 4 atoms): 90 to 153 s each on 16 vCPUs (AMD EPYC).", "a reference gas, relaxed in r²SCAN+rVV10 in VASP, with its vibrations, 3 runs (2 to 4 atoms): 446 to 859 s each on 16 vCPUs (AMD EPYC).", "single points in r²SCAN and r²SCAN+rVV10 in VASP, with Bader charges by critic2, and r²SCAN's levels on the fine mesh, 6 runs (107 to 109 atoms): 2,719 to 7,153 s each on 32 vCPUs (AMD EPYC, Intel Xeon).", "a PBEsol single point in VASP, on the coarse mesh, 6 runs (107 to 109 atoms): 579 to 895 s each on 16 vCPUs (AMD EPYC, Intel Xeon).", "a RPBE single point in VASP, on the coarse mesh, 6 runs (107 to 109 atoms): 672 to 1,058 s each on 16 vCPUs (AMD EPYC, Intel Xeon).", "a search for forms and paths with the learned potential PET-OMat-S 1.0, which only proposes structures (109 atoms): 262 s on 8 vCPUs (AMD EPYC).", "a search for forms and paths with the learned potential PET-MAD-S 1.6, which only proposes structures (109 atoms): 441 s on 8 vCPUs (Intel Xeon).", "the choice of the next runs, with any further paths from the learned potential PET-OMat-S 1.0, 6 runs: 2 to 3 s each on 4 vCPUs (AMD EPYC).", "a r²SCAN single point in VASP, to screen a proposed structure, 9 runs (108 to 109 atoms): 949 to 1,773 s each on 16 vCPUs (AMD EPYC).", "a r²SCAN relaxation in VASP, with the guest's force constants, 4 runs (108 to 109 atoms): 1,977 to 4,620 s each on 32 vCPUs (AMD EPYC, Intel Xeon).", "a r²SCAN search for a saddle in VASP, with the guest's force constants and a descent to its ends, 3 runs (109 atoms): 4,945 to 8,301 s each on 32 vCPUs (AMD EPYC, Intel Xeon).", "PBEsol single points in VASP, with and without spin, 3 runs (108 to 109 atoms): 2,076 to 3,289 s each on 16 vCPUs (AMD EPYC, Intel Xeon).", "a search for single sites' forms with the learned potential PET-MAD-S 1.6, which only proposes structures (107 atoms): 170 s on 4 vCPUs (AMD EPYC).", "a search for single sites' forms with the learned potential PET-OMat-S 1.0, which only proposes structures (107 atoms): 77 s on 4 vCPUs (AMD EPYC).", "a r²SCAN relaxation in VASP (107 atoms): 1,907 s on 32 vCPUs (AMD EPYC).", "a search for the guest's forms at a vacancy with the learned potential PET-OMat-S 1.0, which only proposes structures (108 atoms): 140 s on 8 vCPUs (AMD EPYC).", "a search for the guest's forms at a vacancy with the learned potential PET-MAD-S 1.6, which only proposes structures (108 atoms): 320 s on 8 vCPUs (AMD EPYC)."]}